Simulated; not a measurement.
{"material": "P6₃/mmc Ti(0001) on R-3c AlF₃(01-12)", "family": "metals on semiconductors and insulators", "design": {"substrate": "AlF3", "film": "Ti", "fit": 1}, "method": "One abrupt interface between two stoichiometric slabs in vacuum, at 0 K, with the film strained to the substrate. Indices are on the axes of each space group's standard setting. Each crystal was relaxed beforehand in r²SCAN+rVV10 in VASP. The learned potential PET-MAD ranked its faces and endings, and with D3 chose the arrangement, and but for magnetic metals and some other magnets set the film's thinning and inner displacements and each slab's far face, which DFT holds as they are. r²SCAN+rVV10 in our DFT code (PAW, 480 eV, dipole correction) relaxed up to 6 Å on each side of the interface, and the same atoms of each slab alone, for up to three pairs of endings. The values are those of the pair with the highest work of separation less the cost of its two cuts, which is the potential's less what the bare slabs gain in DFT. Band edges are those of the unstrained bulk crystals in HSE06, plus any spin–orbit shift from r²SCAN in VASP, lined up by the atoms' potentials in each slab's middle, and followed to the interface along any field there.", "check_against_measurements": {"summary": "The barriers were compared with published measurements on 249 pairs, whatever face was measured and with a pair's two barriers related by its measured gap, and were 0.45 eV off for electrons and 0.53 for holes (root mean square), with the largest misses on wide gaps. Their differences between two substrates under one metal beat predicting none, though for electrons only narrowly without the gaps of over 5 eV, but those between two metals on one substrate didn't: they were 0.44 eV off against 0.38, though 70% of those measured at 0.2 eV or more had the right sign. The works were compared with those of 62 pairs, mostly from liquid drops on ceramics or glass and then raised by 28% (the median by which the solid metals' calculated surface energies exceed their liquids' measured surface tensions), and were 0.76 J/m² too high on average, most of all on nitrides, SiC and diamond, and their differences were worse than predicting none (1.04 against 0.54 J/m²). The dipole is unchecked. Where two metals' barriers were calculated to differ by 0.65 eV or more, the measured difference was typically a third of that, so a ranking of metals is the calculation's, and may not hold in real contacts. The 25 electron barriers that were calculated at 0.6 eV or less, with 1.5 eV or more for holes, were 0.5 eV too low on average. About a fifth of the library was added after this comparison: most of its magnets, ordered alloys and semimetals, every crystal of over 24 atoms, and those with Pr, Nd or a noble gas. Eleven electron barriers with those metals, seven of them Cr's, were then 0.77 eV off, or 0.43 without Cr on BN, which was 2.2 eV too low. Three more were stopped unfinished.", "properties": {"electron barrier": {"bar": "missed, with an error in a change of substrate of 0.63 eV, against a bar of 0.40 and 1.31 for predicting no change", "least_change_taken_as_resolved": "0.65 eV"}, "hole barrier": {"bar": "missed, with an error in a change of substrate of 0.80 eV, against a bar of 0.40 and 1.71 for predicting no change", "least_change_taken_as_resolved": "0.8 eV"}}, "failed": {"a barrier's change between two metals on one substrate": "an error of 0.44 eV, against a bar of 0.40 and 0.38 for predicting no change", "work of separation": "an error in a change of 1.04 J/m², against a bar of 0.45 and 0.54 for predicting no change"}}, "known_limit": "Against measurements of liquid metals on crystals with a gap, this method's works of separation did worse than predicting no change. They are those of ideal, clean faces, and can be many times the measured ones, above all on diamond, SiC and nitrides. Our DFT code often warns that a k-mesh, which is shifted off Γ, lacks the crystal's symmetry. For 107 bulk crystals with that warning, the HSE06 gaps were within 0.1 eV of VASP's. Its effect on the slabs is untested.", "warnings": ["Nothing tests how far the two crystals would react in time, or whether this interface could be grown. Other faces, endings or oxygen contents can give very different values."], "caution": "Some of these results are doubtful; see the notes after them.", "substrate": {"formula": "AlF3", "space_group": "R-3c", "lattice_lengths_A": [4.795, 4.795, 12.48], "face": "(01-12)", "cells_in_the_ending": 1, "outer_planes_before_relaxing": "F, F₂ at 1.4 Å, Al₂ at 1.7 Å, F₂ at 2.1 Å (the cut goes through a plane of F₂, and leaves it partly filled, with F)", "on_the_relaxed_bare_face": "each element's outermost atom lies at a depth of 0.0 Å for F and 1.6 Å for Al", "hse06_gap_eV": 10.75, "r2scan_rvv10_gap_without_spin_orbit_coupling_eV": 9.22, "spin_orbit_coupling_included": false, "bare_ionisation_energy_eV": 13.58, "bare_electron_affinity_eV": 2.83}, "film": {"formula": "Ti", "space_group": "P6_3/mmc", "lattice_lengths_A": [2.93, 2.93, 4.638], "face": "(0001)", "cells_in_the_ending": 1, "outer_planes_before_relaxing": "Ti, Ti at 2.3 Å", "note": "The lattice lengths are the unstrained crystal's, and the bare levels the strained film's.", "bare_work_function_eV": 4.78}, "fit": "10 cells of Ti(0001) on 3 of AlF₃(01-12), with [1-100] along [01-1-1], in 71.9 Å² and 194 atoms; the film is strained by −1.5% and −1.8% in the plane and +1.1% along its normal", "values": {"electron_barrier_eV": 3.16, "hole_barrier_eV": 7.59, "work_of_separation_J_per_m2": 1.39, "shortest_distance_across_A": 2.07, "interface_dipole_eV": -1.21}, "standard_errors": {}, "definitions": {"electron_barrier_eV": "The substrate's conduction edge less the Fermi level.", "hole_barrier_eV": "The Fermi level less the substrate's valence edge.", "work_of_separation_J_per_m2": "The energy to part the interface into two relaxed slabs, with the film still strained.", "shortest_distance_across_A": "The shortest distance between an atom of the substrate and one of the film.", "interface_dipole_eV": "How far joining raises the film's levels against the substrate's, from where a common vacuum level puts them."}, "search": ["the learned potential PET-MAD, with D3's dispersion, relaxed 32 placings, and has a work of separation of 1.57 J/m² for this one", "AlF₃ ends, before relaxing and in one cell of its face, in F, F₂ at 1.4 Å, Al₂ at 1.7 Å, F₂ at 2.1 Å (the cut goes through a plane of F₂, and leaves it partly filled, with F)", "Ti ends, before relaxing and in one cell of its face, in Ti, Ti at 2.3 Å"], "other_endings": [], "bonding": "shortest distance across 2.07 Å (Ti–F, the film's atom first); contacts within 1.17 times their covalent radii and 0.7 Å of both atoms' shortest: Ti–F 13.9 per nm² at 2.07–2.52 Å, Ti–Al 2.8 per nm² at 3.02–3.13 Å", "structure": {"cell_A": [[0.0, 4.997, 0.0], [-14.385, 0.0, 0.0], [0.0, 0.0, 44.8]], "symbols": "F F F Al Al F F F F F F Al Al F F F F F F Al Al F F F F F F Al Al F F F F F F Al Al F F F F F F Al Al F F F F F F Al Al F F F F F F Al Al F F F F F F Al Al F F F F F F Al Al F F F F F F Al Al F F F F F F Al Al F F F F F F Al Al F F F F F F Al Al F F F F F F Al Al F F F F F F Al Al F F F F F F Al Al F F F F F F Al Al F F F Ti Ti Ti Ti Ti Ti Ti Ti Ti Ti Ti Ti Ti Ti Ti Ti Ti Ti Ti Ti Ti Ti Ti Ti Ti Ti Ti Ti Ti Ti Ti Ti Ti Ti Ti Ti Ti Ti Ti Ti Ti Ti Ti Ti Ti Ti Ti Ti Ti Ti", "substrate_atoms": 144, "positions_from_the_learned_potential_A": [[-5.28, 1.12, 6.79], [-8.07, 2.05, 8.17], [-8.48, 4.5, 8.11], [-4.76, 0.99, 8.37], [-7.2, 3.46, 8.72], [-6.16, 4.88, 8.83], [-5.74, 2.48, 8.88], [-7.74, 3.39, 10.36], [-9.12, 0.88, 10.22], [-5.76, 4.3, 11.66], [-6.24, 1.81, 11.66], [-7.19, 3.29, 12.06], [-4.79, 0.79, 11.98], [-8.63, 2.27, 12.38], [-8.15, 4.77, 12.38], [-5.28, 0.69, 13.76], [-6.71, 3.19, 13.76], [-8.15, 1.61, 15.14], [-8.63, 4.11, 15.14], [-4.8, 0.59, 15.49], [-7.19, 3.09, 15.49], [-6.24, 4.57, 15.84], [-5.75, 2.07, 15.84], [-7.68, 2.99, 17.22], [-9.11, 0.49, 17.22], [-5.75, 3.91, 18.59], [-6.24, 1.41, 18.59], [-7.19, 2.89, 18.94], [-4.8, 0.4, 18.94], [-8.63, 1.88, 19.29], [-8.15, 4.38, 19.29], [-5.28, 0.3, 20.67], [-6.71, 2.8, 20.67], [-8.16, 1.2, 22.06], [-8.66, 3.7, 22.06], [-4.81, 0.19, 22.42], [-7.21, 2.69, 22.36], [-6.26, 4.17, 22.79], [-5.77, 1.67, 22.79], [-7.73, 2.59, 24.11], [-9.09, 0.09, 24.17], [-5.73, 3.42, 25.55], [-6.28, 0.96, 25.62], [-7.23, 2.45, 25.76], [-9.69, 4.93, 25.91], [-8.72, 1.52, 26.21], [-8.15, 3.96, 26.24], [-6.85, 2.54, 27.58], [-0.48, 1.12, 6.79], [-3.28, 2.05, 8.17], [-3.69, 4.5, 8.11], [-14.35, 0.99, 8.37], [-2.4, 3.46, 8.72], [-1.37, 4.88, 8.83], [-0.94, 2.48, 8.88], [-2.94, 3.39, 10.36], [-4.33, 0.88, 10.22], [-0.96, 4.3, 11.66], [-1.44, 1.81, 11.66], [-2.39, 3.29, 12.06], [-14.38, 0.79, 11.98], [-3.84, 2.27, 12.38], [-3.35, 4.77, 12.38], [-0.48, 0.69, 13.76], [-1.91, 3.19, 13.76], [-3.35, 1.61, 15.14], [-3.84, 4.11, 15.14], [-0.0, 0.59, 15.49], [-2.4, 3.09, 15.49], [-1.44, 4.57, 15.84], [-0.96, 2.07, 15.84], [-2.88, 2.99, 17.22], [-4.31, 0.49, 17.22], [-0.96, 3.91, 18.59], [-1.44, 1.41, 18.59], [-2.4, 2.89, 18.94], [-0.0, 0.4, 18.94], [-3.84, 1.88, 19.29], [-3.35, 4.38, 19.29], [-0.48, 0.3, 20.67], [-1.91, 2.8, 20.67], [-3.36, 1.19, 22.07], [-3.86, 3.7, 22.1], [-0.01, 0.19, 22.4], [-2.4, 2.68, 22.36], [-1.46, 4.16, 22.8], [-0.97, 1.67, 22.79], [-2.94, 2.52, 24.11], [-4.36, 0.12, 24.25], [-0.85, 3.41, 25.39], [-1.45, 0.92, 25.55], [-2.31, 2.46, 25.73], [-4.81, 4.9, 26.03], [-3.78, 1.5, 26.4], [-3.21, 3.95, 26.15], [-1.68, 2.53, 27.49], [-10.07, 1.12, 6.79], [-12.87, 2.05, 8.17], [-13.28, 4.5, 8.11], [-9.56, 0.99, 8.37], [-11.99, 3.46, 8.72], [-10.96, 4.88, 8.83], [-10.54, 2.48, 8.88], [-12.53, 3.39, 10.36], [-13.92, 0.88, 10.22], [-10.55, 4.3, 11.66], [-11.03, 1.81, 11.66], [-11.98, 3.29, 12.06], [-9.58, 0.79, 11.98], [-13.43, 2.27, 12.38], [-12.94, 4.77, 12.38], [-10.07, 0.69, 13.76], [-11.5, 3.19, 13.76], [-12.94, 1.61, 15.14], [-13.43, 4.11, 15.14], [-9.59, 0.59, 15.49], [-11.99, 3.09, 15.49], [-11.03, 4.57, 15.84], [-10.55, 2.07, 15.84], [-12.47, 2.99, 17.22], [-13.9, 0.49, 17.22], [-10.55, 3.91, 18.59], [-11.03, 1.41, 18.59], [-11.99, 2.89, 18.94], [-9.59, 0.4, 18.94], [-13.43, 1.88, 19.29], [-12.94, 4.38, 19.29], [-10.07, 0.3, 20.67], [-11.5, 2.8, 20.67], [-12.94, 1.18, 22.03], [-13.46, 3.69, 22.04], [-9.61, 0.19, 22.4], [-12.01, 2.68, 22.34], [-11.06, 4.16, 22.78], [-10.57, 1.67, 22.78], [-12.6, 2.56, 24.05], [-13.89, 0.12, 24.18], [-10.5, 3.4, 25.35], [-11.12, 0.9, 25.36], [-11.95, 2.44, 25.64], [-14.37, 4.92, 25.95], [-13.38, 1.48, 26.27], [-12.83, 3.92, 26.14], [-11.4, 2.27, 27.4], [-1.35, 1.17, 38.01], [-14.29, 2.0, 35.82], [-1.34, 1.17, 33.44], [-14.25, 1.99, 31.05], [-1.34, 1.05, 28.93], [-4.23, 1.17, 38.01], [-2.78, 2.0, 35.82], [-4.22, 1.17, 33.44], [-2.82, 2.04, 31.0], [-4.26, 1.13, 28.66], [-2.79, 3.67, 38.01], [-1.34, 4.5, 35.82], [-2.78, 3.66, 33.44], [-1.35, 4.42, 31.13], [-2.86, 3.82, 28.77], [-7.11, 1.17, 38.01], [-5.66, 2.0, 35.82], [-7.1, 1.17, 33.44], [-5.62, 1.98, 31.1], [-7.12, 1.1, 29.05], [-5.67, 3.67, 38.01], [-4.22, 4.5, 35.82], [-5.66, 3.66, 33.44], [-4.2, 4.56, 31.1], [-5.64, 3.79, 28.92], [-9.98, 1.17, 38.01], [-8.54, 2.0, 35.82], [-9.98, 1.17, 33.44], [-8.61, 2.09, 31.01], [-10.03, 1.18, 28.72], [-8.55, 3.67, 38.01], [-7.1, 4.5, 35.82], [-8.54, 3.66, 33.44], [-7.11, 4.4, 31.15], [-8.53, 3.85, 28.63], [-12.86, 1.17, 38.01], [-11.41, 2.0, 35.82], [-12.85, 1.17, 33.44], [-11.46, 1.99, 31.0], [-12.92, 1.11, 28.61], [-11.42, 3.67, 38.01], [-9.98, 4.5, 35.82], [-11.41, 3.66, 33.44], [-9.89, 4.57, 31.06], [-11.35, 3.83, 28.86], [-14.3, 3.67, 38.01], [-12.85, 4.5, 35.82], [-14.29, 3.66, 33.44], [-12.88, 4.56, 31.05], [-14.35, 3.69, 28.86]], "relaxed_positions_A": [[-5.28, 1.12, 6.79], [-8.07, 2.05, 8.17], [-8.48, 4.5, 8.11], [-4.76, 0.99, 8.37], [-7.2, 3.46, 8.72], [-6.16, 4.88, 8.83], [-5.74, 2.48, 8.88], [-7.74, 3.39, 10.36], [-9.12, 0.88, 10.22], [-5.76, 4.3, 11.66], [-6.24, 1.81, 11.66], [-7.19, 3.29, 12.06], [-4.79, 0.79, 11.98], [-8.63, 2.27, 12.38], [-8.15, 4.77, 12.38], [-5.28, 0.69, 13.76], [-6.71, 3.19, 13.76], [-8.15, 1.61, 15.14], [-8.63, 4.11, 15.14], [-4.8, 0.59, 15.49], [-7.19, 3.09, 15.49], [-6.24, 4.57, 15.84], [-5.75, 2.07, 15.84], [-7.68, 2.99, 17.22], [-9.11, 0.49, 17.22], [-5.75, 3.91, 18.59], [-6.24, 1.41, 18.59], [-7.19, 2.89, 18.94], [-4.8, 0.4, 18.94], [-8.63, 1.88, 19.29], [-8.15, 4.38, 19.29], [-5.28, 0.3, 20.67], [-6.71, 2.8, 20.67], [-8.16, 1.21, 22.05], [-8.65, 3.71, 22.06], [-4.81, 0.2, 22.45], [-7.2, 2.7, 22.37], [-6.26, 4.19, 22.76], [-5.76, 1.69, 22.75], [-7.7, 2.57, 24.09], [-9.14, 0.11, 24.16], [-5.75, 3.49, 25.54], [-6.25, 1.03, 25.64], [-7.22, 2.5, 25.78], [-9.66, 4.97, 25.97], [-8.69, 1.54, 26.18], [-8.15, 4.01, 26.12], [-6.9, 2.63, 27.6], [-0.48, 1.12, 6.79], [-3.28, 2.05, 8.17], [-3.69, 4.5, 8.11], [-14.35, 0.99, 8.37], [-2.4, 3.46, 8.72], [-1.37, 4.88, 8.83], [-0.94, 2.48, 8.88], [-2.94, 3.39, 10.36], [-4.33, 0.88, 10.22], [-0.96, 4.3, 11.66], [-1.44, 1.81, 11.66], [-2.39, 3.29, 12.06], [-14.38, 0.79, 11.98], [-3.84, 2.27, 12.38], [-3.35, 4.77, 12.38], [-0.48, 0.69, 13.76], [-1.91, 3.19, 13.76], [-3.35, 1.61, 15.14], [-3.84, 4.11, 15.14], [0.0, 0.59, 15.49], [-2.4, 3.09, 15.49], [-1.44, 4.57, 15.84], [-0.96, 2.07, 15.84], [-2.88, 2.99, 17.22], [-4.31, 0.49, 17.22], [-0.96, 3.91, 18.59], [-1.44, 1.41, 18.59], [-2.4, 2.89, 18.94], [0.0, 0.4, 18.94], [-3.84, 1.88, 19.29], [-3.35, 4.38, 19.29], [-0.48, 0.3, 20.67], [-1.91, 2.8, 20.67], [-3.37, 1.21, 22.04], [-3.85, 3.71, 22.09], [-0.0, 0.2, 22.43], [-2.41, 2.69, 22.38], [-1.46, 4.18, 22.76], [-0.96, 1.68, 22.74], [-2.91, 2.54, 24.1], [-4.39, 0.16, 24.22], [-0.89, 3.48, 25.41], [-1.45, 1.0, 25.51], [-2.34, 2.5, 25.76], [-4.8, 4.95, 26.08], [-3.76, 1.52, 26.38], [-3.24, 3.99, 26.09], [-1.71, 2.56, 27.51], [-10.07, 1.12, 6.79], [-12.87, 2.05, 8.17], [-13.28, 4.5, 8.11], [-9.56, 0.99, 8.37], [-11.99, 3.46, 8.72], [-10.96, 4.88, 8.83], [-10.54, 2.48, 8.88], [-12.53, 3.39, 10.36], [-13.92, 0.88, 10.22], [-10.55, 4.3, 11.66], [-11.03, 1.81, 11.66], [-11.98, 3.29, 12.06], [-9.58, 0.79, 11.98], [-13.43, 2.27, 12.38], [-12.94, 4.77, 12.38], [-10.07, 0.69, 13.76], [-11.5, 3.19, 13.76], [-12.94, 1.61, 15.14], [-13.43, 4.11, 15.14], [-9.59, 0.59, 15.49], [-11.99, 3.09, 15.49], [-11.03, 4.57, 15.84], [-10.55, 2.07, 15.84], [-12.47, 2.99, 17.22], [-13.9, 0.49, 17.22], [-10.55, 3.91, 18.59], [-11.03, 1.41, 18.59], [-11.99, 2.89, 18.94], [-9.59, 0.4, 18.94], [-13.43, 1.88, 19.29], [-12.94, 4.38, 19.29], [-10.07, 0.3, 20.67], [-11.5, 2.8, 20.67], [-12.95, 1.2, 22.03], [-13.45, 3.71, 22.03], [-9.6, 0.2, 22.43], [-12.01, 2.7, 22.36], [-11.07, 4.18, 22.74], [-10.57, 1.69, 22.75], [-12.55, 2.58, 24.06], [-13.9, 0.13, 24.17], [-10.53, 3.45, 25.43], [-11.09, 0.96, 25.43], [-11.98, 2.48, 25.7], [-14.41, 4.98, 25.99], [-13.4, 1.51, 26.24], [-12.89, 3.95, 26.15], [-11.49, 2.3, 27.47], [-1.36, 1.17, 38.1], [-14.29, 2.01, 35.91], [-1.35, 1.17, 33.52], [-14.25, 2.02, 31.08], [-1.3, 1.06, 28.94], [-4.23, 1.17, 38.1], [-2.79, 2.01, 35.91], [-4.22, 1.17, 33.52], [-2.78, 2.0, 31.08], [-4.21, 1.08, 28.82], [-2.79, 3.67, 38.1], [-1.35, 4.5, 35.91], [-2.79, 3.67, 33.52], [-1.36, 4.46, 31.19], [-2.87, 3.75, 28.98], [-7.11, 1.17, 38.1], [-5.66, 2.01, 35.91], [-7.1, 1.17, 33.52], [-5.62, 2.02, 31.12], [-7.06, 1.13, 29.02], [-5.67, 3.67, 38.1], [-4.23, 4.5, 35.91], [-5.66, 3.67, 33.52], [-4.23, 4.55, 31.23], [-5.62, 3.8, 28.99], [-9.99, 1.17, 38.1], [-8.54, 2.01, 35.91], [-9.98, 1.17, 33.52], [-8.57, 2.07, 31.07], [-10.02, 1.15, 28.86], [-8.55, 3.67, 38.1], [-7.1, 4.5, 35.91], [-8.54, 3.67, 33.52], [-7.12, 4.48, 31.23], [-8.52, 3.86, 28.9], [-12.86, 1.17, 38.1], [-11.42, 2.01, 35.91], [-12.86, 1.17, 33.52], [-11.45, 1.98, 31.11], [-12.82, 1.12, 28.79], [-11.43, 3.67, 38.1], [-9.98, 4.5, 35.91], [-11.42, 3.67, 33.52], [-9.93, 4.55, 31.19], [-11.31, 3.78, 28.98], [-14.3, 3.67, 38.1], [-12.86, 4.5, 35.91], [-14.29, 3.67, 33.52], [-12.92, 4.55, 31.1], [-14.39, 3.73, 28.87]], "largest_force_eV_per_A": 0.127}, "notes_on_the_results": {"warnings": ["AlF₃'s bare levels, and so the dipole, are those of its partly filled plane, and may be far from a real surface's. So may the line-up, where the crystals hardly bond."]}, "run_times": ["structure search with the learned potential PET-MAD and D3 (194 atoms): 544 s on 16 vCPUs (AMD EPYC).", "r²SCAN+rVV10 potentials and edges of a bulk crystal in our DFT code (8 atoms): 9 s on 16 vCPUs (AMD EPYC).", "HSE06 band edges of a bulk crystal in our DFT code (8 atoms): 10 s on 16 vCPUs (Intel Xeon).", "r²SCAN+rVV10 relaxation of a slab in our DFT code, 3 runs (50 to 194 atoms): 77 to 1,411 s each on 16 vCPUs (AMD EPYC, Intel Xeon).", "r²SCAN+rVV10 single point of a slab in our DFT code, 3 runs (50 to 194 atoms): 52 to 532 s each on 16 vCPUs (AMD EPYC)."]}